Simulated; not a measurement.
{"material": "Im-3m W(111) on R-3c FeBO₃(0001)", "family": "metals on semiconductors and insulators", "design": {"substrate": "FeBO3", "film": "W", "fit": 1}, "method": "One abrupt interface between two stoichiometric slabs in vacuum, at 0 K, with the film strained to the substrate. Indices are on the axes of each space group's standard setting. Each crystal was relaxed beforehand in r²SCAN+rVV10 in VASP. The learned potential PET-MAD ranked its faces and endings, and with D3 chose the arrangement, and but for magnetic metals and some other magnets set the film's thinning and inner displacements and each slab's far face, which DFT holds as they are. r²SCAN+rVV10 in our DFT code (PAW, 480 eV, dipole correction) relaxed up to 6 Å on each side of the interface, and the same atoms of each slab alone, for up to three pairs of endings. The values are those of the pair with the highest work of separation less the cost of its two cuts, which is the potential's less what the bare slabs gain in DFT. Band edges are those of the unstrained bulk crystals in HSE06, plus any spin–orbit shift from r²SCAN in VASP, lined up by the atoms' potentials in each slab's middle, and followed to the interface along any field there.", "check_against_measurements": {"summary": "The barriers were compared with published measurements on 249 pairs, whatever face was measured and with a pair's two barriers related by its measured gap, and were 0.45 eV off for electrons and 0.53 for holes (root mean square), with the largest misses on wide gaps. Their differences between two substrates under one metal beat predicting none, though for electrons only narrowly without the gaps of over 5 eV, but those between two metals on one substrate didn't: they were 0.44 eV off against 0.38, though 70% of those measured at 0.2 eV or more had the right sign. The works were compared with those of 62 pairs, mostly from liquid drops on ceramics or glass and then raised by 28% (the median by which the solid metals' calculated surface energies exceed their liquids' measured surface tensions), and were 0.76 J/m² too high on average, most of all on nitrides, SiC and diamond, and their differences were worse than predicting none (1.04 against 0.54 J/m²). The dipole is unchecked. Where two metals' barriers were calculated to differ by 0.65 eV or more, the measured difference was typically a third of that, so a ranking of metals is the calculation's, and may not hold in real contacts. The 25 electron barriers that were calculated at 0.6 eV or less, with 1.5 eV or more for holes, were 0.5 eV too low on average. About a fifth of the library was added after this comparison: most of its magnets, ordered alloys and semimetals, every crystal of over 24 atoms, and those with Pr, Nd or a noble gas. Eleven electron barriers with those metals, seven of them Cr's, were then 0.77 eV off, or 0.43 without Cr on BN, which was 2.2 eV too low. Three more were stopped unfinished.", "properties": {"electron barrier": {"bar": "missed, with an error in a change of substrate of 0.63 eV, against a bar of 0.40 and 1.31 for predicting no change", "least_change_taken_as_resolved": "0.65 eV"}, "hole barrier": {"bar": "missed, with an error in a change of substrate of 0.80 eV, against a bar of 0.40 and 1.71 for predicting no change", "least_change_taken_as_resolved": "0.8 eV"}}, "failed": {"a barrier's change between two metals on one substrate": "an error of 0.44 eV, against a bar of 0.40 and 0.38 for predicting no change", "work of separation": "an error in a change of 1.04 J/m², against a bar of 0.45 and 0.54 for predicting no change"}}, "known_limit": "Against measurements of liquid metals on crystals with a gap, this method's works of separation did worse than predicting no change. They are those of ideal, clean faces, and can be many times the measured ones, above all on diamond, SiC and nitrides. Our DFT code often warns that a k-mesh, which is shifted off Γ, lacks the crystal's symmetry. For 107 bulk crystals with that warning, the HSE06 gaps were within 0.1 eV of VASP's. Its effect on the slabs is untested.", "warnings": ["HSE06 can miss a magnet's gap by over 1 eV. It makes those of iron(III)'s and chromium(III)'s oxides too wide, and those of manganese(II)'s compounds too narrow.", "Nothing tests how far the two crystals would react in time, or whether this interface could be grown. Other faces, endings or oxygen contents can give very different values."], "caution": "Some of these results are doubtful; see the notes after them.", "substrate": {"formula": "FeBO3", "space_group": "R-3c", "lattice_lengths_A": [4.614, 4.614, 14.378], "face": "(0001)", "cells_in_the_ending": 2, "outer_planes_before_relaxing": "BO₃, Fe₂ at 1.2 Å, B₂O₆ at 2.4 Å", "on_the_relaxed_bare_face": "each element's outermost atom lies at a depth of 0.0 Å for B, 0.0 Å for O and 1.1 Å for Fe", "space_group_note": "The group is that without the spins. The cell was relaxed in a magnetic order of lower symmetry.", "hse06_gap_eV": 3.73, "r2scan_rvv10_gap_without_spin_orbit_coupling_eV": 1.78, "spin_orbit_coupling_included": false, "bare_ionisation_energy_eV": 9.03, "bare_electron_affinity_eV": 5.3}, "film": {"formula": "W", "space_group": "Im-3m", "lattice_lengths_A": [3.159, 3.159, 3.159], "face": "(111)", "cells_in_the_ending": 1, "outer_planes_before_relaxing": "W, W at 0.9 Å, W at 1.8 Å, W at 2.7 Å", "note": "The lattice lengths are the unstrained crystal's, and the bare levels the strained film's.", "bare_work_function_eV": 4.18}, "fit": "2 cells of W(111) on 2 of FeBO₃(0001), with [10-1] along [11-20], in 36.9 Å² and 106 atoms; the film is strained by +3.3% and +3.3% in the plane and −2.0% along its normal", "values": {"electron_barrier_eV": 1.01, "hole_barrier_eV": 2.72, "work_of_separation_J_per_m2": 2.22, "shortest_distance_across_A": 2.02, "interface_dipole_eV": -2.13}, "standard_errors": {}, "definitions": {"electron_barrier_eV": "The substrate's conduction edge less the Fermi level.", "hole_barrier_eV": "The Fermi level less the substrate's valence edge.", "work_of_separation_J_per_m2": "The energy to part the interface into two relaxed slabs, with the film still strained.", "shortest_distance_across_A": "The shortest distance between an atom of the substrate and one of the film.", "interface_dipole_eV": "How far joining raises the film's levels against the substrate's, from where a common vacuum level puts them."}, "search": ["the learned potential PET-MAD, with D3's dispersion, relaxed 32 placings, and has a work of separation of 2.27 J/m² for this one", "FeBO₃(0001) is made neutral by a partly filled outer plane, and ends, before relaxing and in 2 cells of its face, in BO₃, Fe₂ at 1.2 Å, B₂O₆ at 2.4 Å", "the potential has no spin, and was given Ga in place of Fe"], "other_endings": [], "bonding": "shortest distance across 2.02 Å (W–O, the film's atom first); contacts within 1.17 times their covalent radii and 0.7 Å of both atoms' shortest: W–O 10.8 per nm² at 2.02–2.28 Å, W–B 2.7 per nm² at 2.42 Å", "magnetism": ["bulk FeBO₃ is antiferromagnetic, with 4.1 µB on Fe, which came lowest from 6 collinear starts in VASP's r²SCAN before it was relaxed, by 56 meV for each magnetic atom; longer and non-collinear orders weren't tried, and the real crystal's may differ", "in our DFT code's spheres, which differ from VASP's, its magnetic atoms nearest the interface have 3.4 to 3.7 µB on Fe, against 3.6 µB on Fe at the bare face; inside the slab they have 3.9 µB on Fe", "FeBO₃'s cells are counted as magnetic ones, and its slab's moments needn't cancel", "with spins started as in the bulk, the joined cell has 0.3 µB, and its parts 0.0"], "moments_of_the_structures_atoms_bohr_magnetons": [0.01, 0.23, 0.17, 0.19, 3.54, 3.61, 0.0, 0.04, 0.03, 0.03, 0.0, -0.06, 0.01, -0.04, -3.85, -3.84, -0.0, 0.02, 0.0, 0.01, 0.0, -0.0, -0.01, 0.0, 3.9, 3.89, 0.0, -0.0, -0.0, -0.0, -0.0, -0.0, 0.0, -0.0, -3.93, -3.92, -0.0, 0.0, 0.0, 0.0, -0.0, 0.0, 0.0, 0.0, 3.92, 3.92, -0.0, -0.0, 0.0, -0.0, 0.0, -0.0, -0.0, 0.0, -3.91, -3.9, 0.0, -0.0, 0.0, -0.01, -0.0, -0.01, -0.02, -0.0, 3.72, 3.64, -0.0, -0.07, -0.03, -0.04, -0.0, -0.05, -0.05, -0.05, -3.69, -3.4, -0.01, -0.07, -0.0, -0.06, 0.0, 0.0, 0.0, -0.0, 0.0, -0.0, 0.0, 0.0, 0.01, 0.0, -0.01, 0.01, -0.02, 0.01, 0.0, 0.0, -0.0, -0.0, 0.0, -0.0, 0.0, 0.0, 0.02, 0.0, 0.02, -0.03], "structure": {"cell_A": [[-2.307, 3.996, 0.0], [-6.921, -3.996, 0.0], [0.0, 0.0, 44.8]], "symbols": "B O O O Fe Fe B O O O B O O O Fe Fe B O O O B O O O Fe Fe B O O O B O O O Fe Fe B O O O B O O O Fe Fe B O O O B O O O Fe Fe B O O O B O O O Fe Fe B O O O B O O O Fe Fe O O B O W W W W W W W W W W W W W W W W W W W W W W W W W W", "substrate_atoms": 80, "positions_from_the_learned_potential_A": [[-2.38, 3.88, 6.94], [-1.47, -0.33, 6.93], [-6.41, -2.88, 6.95], [-8.52, -1.22, 7.0], [-2.19, -1.2, 8.31], [-7.07, -1.56, 8.03], [-4.64, -2.64, 9.05], [-3.1, 0.2, 9.21], [-5.55, 1.36, 8.93], [-2.97, 2.54, 9.41], [-2.32, 1.34, 9.34], [-7.57, 0.16, 9.27], [-0.96, 1.27, 9.37], [-5.32, -1.42, 9.06], [-4.68, -0.03, 10.36], [-9.15, 0.02, 10.46], [-6.91, -1.32, 11.6], [-1.63, -0.14, 11.6], [-8.28, -1.32, 11.62], [-3.96, 1.45, 11.57], [-2.32, -1.34, 11.58], [-6.22, -0.13, 11.56], [-3.71, -1.36, 11.5], [-6.21, -2.51, 11.59], [-2.31, 1.33, 12.75], [-4.61, -2.66, 12.75], [-4.61, 0.0, 13.94], [-3.0, 2.8, 13.94], [-3.24, 0.0, 13.94], [-7.61, -2.8, 13.94], [-6.92, -4.0, 13.94], [-5.3, -1.19, 13.94], [-7.85, 0.0, 13.94], [-5.3, 1.19, 13.94], [-2.31, -1.33, 15.14], [-6.92, -1.33, 15.14], [-4.61, -2.66, 16.34], [-1.62, 2.53, 16.34], [-5.99, -2.66, 16.34], [-1.62, 0.14, 16.34], [-2.31, 1.33, 16.34], [-3.92, -1.47, 16.34], [-3.69, 1.33, 16.34], [-6.23, 0.14, 16.34], [-6.92, -4.0, 17.54], [-4.61, 0.0, 17.54], [-2.31, -1.33, 18.74], [-7.61, -2.53, 18.74], [-3.24, 2.66, 18.74], [-7.61, -0.14, 18.74], [-6.92, -1.33, 18.74], [-5.3, 1.47, 18.74], [-5.54, -1.33, 18.74], [-3.0, -0.14, 18.74], [-2.31, 1.33, 19.93], [-4.61, -2.66, 19.93], [-4.61, 0.0, 21.12], [-6.22, -2.8, 21.13], [-5.99, 0.02, 21.15], [-8.53, -1.18, 21.11], [-0.0, 0.0, 21.08], [-3.92, 1.19, 21.13], [-1.38, -0.0, 21.11], [-3.94, -1.21, 21.15], [-6.88, -1.31, 22.23], [-2.35, -1.35, 22.24], [-2.33, 1.32, 23.41], [-7.53, 0.13, 23.53], [-0.95, 1.39, 23.36], [-5.34, -1.48, 23.58], [-4.58, -2.63, 23.55], [-2.94, 0.11, 23.53], [-5.52, 1.39, 23.56], [-3.06, 2.49, 23.37], [-2.32, 3.96, 24.27], [-4.53, 0.04, 24.73], [-6.57, -1.01, 26.43], [-7.41, -3.14, 25.85], [-7.64, -1.8, 26.07], [-1.94, 2.7, 25.71], [-2.52, 3.76, 37.87], [-2.52, 1.1, 37.15], [-4.83, 2.43, 36.4], [-4.83, -0.23, 35.43], [-2.53, 1.1, 34.54], [-4.83, 2.43, 33.65], [-2.53, 3.76, 32.74], [-2.53, 1.09, 31.83], [-4.83, 2.42, 30.94], [-2.53, 3.75, 30.08], [-2.51, 1.08, 29.13], [-4.85, 2.4, 28.29], [-2.61, 3.63, 27.51], [-4.83, -0.23, 37.87], [-7.14, 1.1, 37.15], [-7.14, -1.57, 36.4], [-2.53, 3.76, 35.43], [-7.14, 1.1, 34.54], [-7.14, -1.56, 33.65], [-4.83, -0.23, 32.74], [-7.14, 1.1, 31.84], [-7.15, -1.56, 31.01], [-4.82, -0.23, 30.05], [-7.17, 1.1, 29.18], [-7.15, -1.56, 28.43], [-4.9, -0.26, 27.46]], "relaxed_positions_A": [[-2.38, 3.88, 6.94], [-1.47, -0.33, 6.93], [-6.41, -2.88, 6.95], [-8.52, -1.22, 7.0], [-2.19, -1.2, 8.31], [-7.07, -1.56, 8.03], [-4.64, -2.64, 9.05], [-3.1, 0.2, 9.21], [-5.55, 1.36, 8.93], [-2.97, 2.54, 9.41], [-2.32, 1.34, 9.34], [-7.57, 0.16, 9.27], [-0.96, 1.27, 9.37], [-5.32, -1.42, 9.06], [-4.68, -0.03, 10.36], [-9.15, 0.02, 10.46], [-6.91, -1.32, 11.6], [-1.63, -0.14, 11.6], [-8.28, -1.32, 11.62], [-3.96, 1.45, 11.57], [-2.32, -1.34, 11.58], [-6.22, -0.13, 11.56], [-3.71, -1.36, 11.5], [-6.21, -2.51, 11.59], [-2.31, 1.33, 12.75], [-4.61, -2.66, 12.75], [-4.61, 0.0, 13.94], [-3.0, 2.8, 13.94], [-3.24, 0.0, 13.94], [-7.61, -2.8, 13.94], [-6.92, -4.0, 13.94], [-5.3, -1.19, 13.94], [-7.85, 0.0, 13.94], [-5.3, 1.19, 13.94], [-2.31, -1.33, 15.14], [-6.92, -1.33, 15.14], [-4.61, -2.66, 16.34], [-1.62, 2.53, 16.34], [-5.99, -2.66, 16.34], [-1.62, 0.14, 16.34], [-2.31, 1.33, 16.34], [-3.92, -1.47, 16.34], [-3.69, 1.33, 16.34], [-6.23, 0.14, 16.34], [-6.92, -4.0, 17.54], [-4.61, 0.0, 17.54], [-2.31, -1.33, 18.74], [-7.61, -2.53, 18.74], [-3.24, 2.66, 18.74], [-7.61, -0.14, 18.74], [-6.92, -1.33, 18.74], [-5.3, 1.47, 18.74], [-5.54, -1.33, 18.74], [-3.0, -0.14, 18.74], [-2.31, 1.33, 19.93], [-4.61, -2.66, 19.93], [-4.61, -0.0, 21.15], [-6.22, -2.82, 21.13], [-5.98, 0.03, 21.17], [-8.55, -1.19, 21.11], [-0.01, -0.0, 21.09], [-3.9, 1.16, 21.16], [-1.38, 0.01, 21.11], [-3.96, -1.22, 21.19], [-6.9, -1.33, 22.25], [-2.34, -1.34, 22.3], [-2.32, 1.32, 23.53], [-7.52, 0.11, 23.58], [-0.96, 1.38, 23.42], [-5.38, -1.54, 23.74], [-4.6, -2.67, 23.69], [-2.9, 0.1, 23.75], [-5.55, 1.41, 23.81], [-3.07, 2.46, 23.47], [-2.32, 3.96, 24.34], [-4.59, -0.02, 24.61], [-6.42, -0.96, 26.5], [-7.36, -3.08, 25.96], [-7.55, -1.73, 26.17], [-1.85, 2.8, 25.87], [-2.56, 3.75, 37.98], [-2.57, 1.08, 37.26], [-4.87, 2.41, 36.51], [-4.88, -0.25, 35.55], [-2.57, 1.08, 34.65], [-4.88, 2.42, 33.77], [-2.57, 3.75, 32.85], [-2.58, 1.08, 31.94], [-4.87, 2.42, 31.04], [-2.57, 3.75, 30.21], [-2.55, 1.08, 29.26], [-4.85, 2.43, 28.42], [-2.55, 3.73, 27.61], [-4.87, -0.25, 37.98], [-7.18, 1.08, 37.26], [-7.18, -1.58, 36.51], [-2.57, 3.75, 35.55], [-7.18, 1.08, 34.65], [-7.18, -1.58, 33.77], [-4.88, -0.25, 32.85], [-7.18, 1.09, 31.94], [-7.19, -1.58, 31.12], [-4.88, -0.25, 30.14], [-7.18, 1.09, 29.31], [-7.19, -1.57, 28.55], [-4.89, -0.24, 27.61]], "largest_force_eV_per_A": 0.067}, "notes_on_the_results": {"warnings": ["Alone, the slab of FeBO₃ has states deep in its gap, as a face that isn't fully reconstructed does. Its bare levels, the dipole and the work may therefore be far from a real surface's, and so may the line-up where the crystals hardly bond.", "The joined cell has rearranged, moving an atom of O in FeBO₃ by 1.3 Å, and another search could end elsewhere."]}, "run_times": ["structure search with the learned potential PET-MAD and D3 (106 atoms): 314 s on 16 vCPUs (AMD EPYC).", "r²SCAN+rVV10 potentials and edges of a bulk crystal in our DFT code (10 atoms): 12 s on 16 vCPUs (AMD EPYC).", "HSE06 band edges of a bulk crystal in our DFT code (10 atoms): 19 s on 16 vCPUs (AMD EPYC).", "r²SCAN+rVV10 relaxation of a slab in our DFT code, 3 runs (26 to 106 atoms): 67 to 1,949 s each on 16 vCPUs (AMD EPYC, Intel Xeon).", "r²SCAN+rVV10 single point of a slab in our DFT code (106 atoms): 443 s on 60 vCPUs (Intel Xeon).", "r²SCAN+rVV10 single point of a slab in our DFT code, 2 runs (26 to 80 atoms): 22 to 157 s each on 16 vCPUs (Intel Xeon)."]}